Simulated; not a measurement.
{"formula": "Ti3Rh4Cu", "space_group": "R-3m", "property": "Bader charges", "method": {"name": "r²SCAN, with Bader's analysis of the density", "program": "our DFT code", "known_error": "In our tests on over 100 crystals, our DFT code's and VASP's mean charges of an element differed by 0.01 e in the median, and by about 0.3 e at most, in perchlorates, where our DFT code's match a calculation with all the electrons."}, "notes": ["Sites are numbered by element in the order of the structure's list, and are given only where an element's atoms differ by 0.05 e or more.", "A Bader charge is not an oxidation state: in a salt it's usually smaller, and in an alloy it also counts how the atoms share the space.", "Our own script averages the atoms' charges, and gives any maximum of the density on a bond between two like atoms of a non-metal or metalloid to those atoms.", "Electrons between the atoms, as in an electride, count as an atom's unless the density has a maximum there."], "values": {"mean_charges_e": {"Ti": 1.52, "Rh": -1.12, "Cu": -0.07}, "charges_of_unlike_sites_e": {"Rh1": -1.1, "Rh2": -1.15}, "mean_basin_volumes_Å3": {"Ti": 9.1, "Rh": 18.5, "Cu": 12.2}}, "structure": {"cell": {"a": 4.305, "c": 21.161}, "sites": [["Ti", "3a", 0, 0, 0], ["Ti", "6c", 0, 0, 0.2422], ["Rh", "6c", 0, 0, 0.1196], ["Rh", "6c", 0, 0, 0.3712], ["Cu", "3b", 0, 0, 0.5]], "relaxed_in": "r²SCAN", "starting_structure": "a guess, made by putting other elements into another crystal's structure, and relaxing or resizing it with learned potentials"}, "ground_state": {"method": "r²SCAN", "program": "our DFT code", "energy_above_hull_meV_per_atom": 0, "magnetic_order": "none"}, "run_times": {"this_property": ["Our DFT code, r²SCAN single point with Bader charges (8 atoms, 864 k-points): 23 s on 4 vCPUs (AMD EPYC)."]}}